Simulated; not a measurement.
{"formula": "Ba2TiPoO6", "space_group": "Fm-3m", "property": "band gap", "method": {"name": "HSE06, without phonons or spin–orbit coupling, but for the values that name the coupling", "program": "dft", "known_error": "In our tests on 25 oxides of early transition metals to which it gave 2 to 4 eV, HSE06 missed the measured gap, mostly an edge of absorption, by 0.4 eV on average, and was usually too wide."}, "notes": ["The change that spin–orbit coupling makes to the gap is from HSE06 made self-consistent with it.", "The remaining notes are on the crystal's structure and ground state.", "Nearly all the compounds of Po from which the hull is built are copies of like elements' compounds, so a missing competing phase is likelier than usual."], "values": {"band_gap_eV": 3.37, "gap_type": "direct", "valence_top_at": "L", "conduction_bottom_at": "L", "least_direct_gap_eV": 3.37, "band_gap_with_spin_orbit_eV": 2.55, "least_direct_gap_with_spin_orbit_eV": 2.55}, "structure": {"cell": {"a": 8.392}, "sites": [["Ba", "8c", 0.25, 0.25, 0.25], ["Ti", "4a", 0, 0, 0], ["Po", "4b", 0.5, 0.5, 0.5], ["O", "24e", 0.2352, 0, 0]], "relaxed_in": "r²SCAN", "starting_structure": "a guess, made by putting other elements into another crystal's structure, with its cell estimated from like compounds, by learned potentials and a fit to DFT's volumes"}, "ground_state": {"method": "r²SCAN", "program": "dft", "energy_above_hull_meV_per_atom": 18, "band_gap_eV": 2.47, "band_gap_with_spin_orbit_eV": 1.9, "magnetic_order": "none"}, "run_times": {"this_property": ["HSE06 single point with band energies, 2 runs (10 atoms, bands at 1 k-point): 11 s (4×4×4 k-mesh) and 21 s (3×3×3 k-mesh) on 16 vCPUs (Intel Xeon).", "HSE06+SOC single point with band energies (10 atoms, 3×3×3 k-mesh, bands at 1 k-point): 42 s on 16 vCPUs (Intel Xeon).", "Together these used 20 vCPU-minutes."]}}